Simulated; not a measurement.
{"formula": "Ba3AlO4F", "space_group": "Pnma", "property": "Bader charges", "method": {"name": "r²SCAN, with Bader's analysis of the density", "program": "our DFT code", "known_error": "In our tests on over 100 crystals, our DFT code's and VASP's mean charges of an element differed by 0.01 e in the median, and by about 0.3 e at most, in perchlorates, where our DFT code's match a calculation with all the electrons."}, "notes": ["A Bader charge is not an oxidation state: in a salt it's usually smaller, and in an alloy it also counts how the atoms share the space.", "Our own script averages the atoms' charges, and gives any maximum of the density on a bond between two like atoms of a non-metal or metalloid to those atoms.", "The remaining notes are on the crystal's structure and ground state.", "The gap in r²SCAN is typically 20 to 30% too narrow, by our tests."], "structure": {"cell": {"a": 10.441, "b": 8.136, "c": 7.259}, "sites": [["Ba", "4c", 0.035, 0.25, 0.0993], ["Ba", "8d", 0.1673, 0.0249, 0.6001], ["Al", "4c", 0.3976, 0.25, 0.8104], ["O", "4c", 0.2324, 0.25, 0.8704], ["O", "4c", 0.4898, 0.25, 0.0153], ["O", "8d", 0.0717, 0.5655, 0.1936], ["F", "4c", 0.2716, 0.25, 0.3372]], "relaxed_in": "r²SCAN", "starting_structure": "a guess, made by putting other elements into another crystal's structure, and relaxing or resizing it with learned potentials"}, "values": {"mean_charges_e": {"Ba": 1.57, "Al": 2.52, "O": -1.59, "F": -0.87}, "mean_basin_volumes_Å3": {"Ba": 23.4, "Al": 3.4, "O": 16.3, "F": 15.2}}, "ground_state": {"method": "r²SCAN", "program": "our DFT code", "energy_above_hull_meV_per_atom": 0, "magnetic_order": "none"}, "run_times": {"this_property": ["Our DFT code, r²SCAN single point with Bader charges (36 atoms, 72 k-points): 22 s on 16 vCPUs (AMD EPYC)."]}}